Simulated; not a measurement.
{"formula": "BaPd3P2", "space_group": "C2/m", "property": "orbital make-up of the electronic states", "method": {"name": "r²SCAN, with Löwdin's projections of the states", "program": "our DFT code", "known_error": "In our tests on 61 crystals, our DFT code and VASP agreed within 0.05 eV on a centre and 1 point on a share nine times in ten, but another choice of orbitals often changes a share by 10 to 60% of itself, and typically moves a centre by 0.1 eV, or by 0.3 for an early metal's d and 0.7 for a metal's p."}, "notes": ["Our DFT code projects the states on free atoms' orbitals, made orthogonal by Löwdin's method, and our own script averages over energy, so counts and shares are approximate.", "A shell's centre is the mean energy of the middle 80% of its filled states, over all its element's atoms, and its marks are the means around their 10% and 90% points. Its count includes its share of the bonds, so a formally empty shell has one too.", "Energies are from the Fermi level, and states are counted down to −12 eV, or −17 for Ba 5p and P 3p. A shell may have gaps between its marks, so its centre is a mean and needn't be a level. Weight in a distant band can pull a mark far out, and the centre too.", "Densities of states are of both spins, and are converged to about 5%, except beside narrow peaks and in dips. Those at the Fermi level are averaged over about 0.1 eV, so beside a steep edge they take in its tail.", "The rest of the states lies in shells that aren't named, such as most elements' outer s, or in no orbital, as between the atoms. Most metals' empty p shells aren't projected on, so their neighbours' counts and shares take in part of that weight.", "The empty d shell of Ba is projected on for the shares, and not for the counts.", "The d shell of Ba is wide enough to take in part of the neighbours' states, so its weight at the Fermi level can be too high.", "These states are calculated without spin–orbit coupling, which would split Ba 5p."], "structure": {"cell": {"a": 15.552, "b": 4.084, "c": 7.566, "beta": 112.76}, "sites": [["Ba", "4i", 0.1606, 0, 0.0696], ["Pd", "4i", 0.0447, 0, 0.3487], ["Pd", "4i", 0.3158, 0, 0.5634], ["Pd", "4i", 0.4111, 0, 0.3247], ["P", "4i", 0.1767, 0, 0.6437], ["P", "4i", 0.483, 0, 0.8412]], "relaxed_in": "r²SCAN", "starting_structure": "a guess, made by putting other elements into a known structure and scaling its cell"}, "values": {"filled_shells": {"Ba 5p": {"electrons_per_atom": 6.0, "centre_eV": -13.47, "lower_mark_eV": -14.2, "upper_mark_eV": -11.7}, "Pd 4d": {"electrons_per_atom": 9.3, "centre_eV": -3.38, "lower_mark_eV": -5.5, "upper_mark_eV": -1.6}, "P 3p": {"electrons_per_atom": 3.8, "centre_eV": -4.12, "lower_mark_eV": -6.9, "upper_mark_eV": -0.8}}, "states_at_the_fermi_level_per_eV_per_atom": 0.42, "mean_states_per_eV_per_atom_in_ranges_from_the_fermi_level": {"−1.5 to 0 eV": 0.53, "−0.3 to 0 eV": 0.36, "0 to 0.3 eV": 0.57, "0 to 1.5 eV": 0.35}, "shares_at_the_fermi_level_percent": {"Pd 4d": 39, "P 3p": 35, "Ba 5d": 14, "the rest": 12}, "states_at_the_fermi_level_per_eV_per_atom_of_its_element": {"Ba 5d": 0.36, "Pd 4d": 0.33, "P 3p": 0.44}}, "ground_state": {"method": "r²SCAN", "program": "our DFT code", "energy_above_hull_meV_per_atom": 49, "magnetic_order": "none"}, "notes_on_the_results": {"notes": ["Within 1.5 eV of the Fermi level the density of states, per eV and atom and averaged over about 0.1 eV, is highest (0.65) at −0.90 eV. Within 1.5 eV of the Fermi level it is lowest (0.18) at +1.10 eV."]}, "run_times": {"this_property": ["Our DFT code, r²SCAN single point with density of states, 2 runs (12 atoms, 405 k-points, 2,890-point k-mesh for the density of states): 92 to 96 s each on 16 vCPUs (AMD EPYC).", "Of these, the runs added for the analysis of the shells (methods run: r²SCAN) used 25 vCPU-minutes.", "Of these, the runs added for the analysis of the Fermi level (methods run: r²SCAN) used 26 vCPU-minutes.", "A calculation may also rest on runs that weren't added for it."]}}